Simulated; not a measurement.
{"series": "Ordered monolayers: R = 1H,1H,2H,2H-perfluorodecyl; bare Ni(111); 2.40 molecules per nm²", "what_changes": "the head", "about": "These values are gathered from the members' own records, and the series may have further members that aren't given here. A pair of members is compared in the methods that have both. The methods disagree on it if two put it in opposite orders, each by more than any stated margin, and it's otherwise too close to tell if one is within that margin. Signs are counted likewise. A percentage is null where the mean size is within the margin. Agreement between methods doesn't show that they're right.", "quantities": [{"quantity": "the energy of the equation, per molecule, in eV", "methods_and_checks": ["Plane-wave PAW DFT in VASP 6.6.1, at 0 K with no vibrations. rev-vdW-DF2 relaxed the structures, and r²SCAN+rVV10, optB88-vdW and BEEF-vdW are single points on those. These calculations missed our marks against measured monolayers, as their changes of work function are off by 69 to 87%, mostly too negative, and their energies are unchecked. A second, harder search of 55 random layers found a packing over 0.1 eV lower for 3 of them, by up to 0.3 eV (16%). It moved their changes of work function, which depend strongly on the packing, by about 0.14 eV (12%) on average, and by up to 1.6 eV."], "members": [{"member": "R–COOH → RCOO* + ½ H₂", "rev-vdW-DF2": -1.45, "r²SCAN+rVV10": -1.95, "optB88-vdW": -2.03, "BEEF-vdW": -1.35}, {"member": "R–C≡CH → RCC* + ½ H₂", "rev-vdW-DF2": -2.55, "r²SCAN+rVV10": -2.79, "optB88-vdW": -2.8, "BEEF-vdW": -1.99}, {"member": "R–NH₂ → RNH₂*", "rev-vdW-DF2": -1.81, "r²SCAN+rVV10": -2.04, "optB88-vdW": -2.28, "BEEF-vdW": -1.57}, {"member": "R–OH → RO* + ½ H₂", "rev-vdW-DF2": -1.28, "r²SCAN+rVV10": -1.75, "optB88-vdW": -1.76, "BEEF-vdW": -1.05}, {"member": "R–PO(OH)₂ → RPO₃* + H₂", "rev-vdW-DF2": -1.44, "r²SCAN+rVV10": -2.05, "optB88-vdW": -1.95, "BEEF-vdW": -1.26}, {"member": "R–PO(OH)₂ → RPO₃H* + ½ H₂", "rev-vdW-DF2": -2.03, "r²SCAN+rVV10": -2.57, "optB88-vdW": -2.63, "BEEF-vdW": -1.82}, {"member": "R–SH → RS* + ½ H₂", "rev-vdW-DF2": -2.39, "r²SCAN+rVV10": -2.66, "optB88-vdW": -2.78, "BEEF-vdW": -2.09}, {"member": "R–SO₃H → RSO₃* + ½ H₂", "rev-vdW-DF2": -1.7, "r²SCAN+rVV10": -2.37, "optB88-vdW": -2.22, "BEEF-vdW": -1.53}], "agreement": {"margin": 0.1, "all methods": {"on_each_member's_sign": {"agree": 8, "disagree": 0}, "on_each_pair's_order": {"agree": 22, "disagree": 1, "too_close_to_tell": 5}}, "r²SCAN+rVV10 against rev-vdW-DF2": {"on_each_member's_sign": {"agree": 8, "disagree": 0}, "on_each_pair's_order": {"agree": 23, "disagree": 1, "too_close_to_tell": 4}, "mean_difference": -0.441, "mean_absolute_difference_as_percent_of_the_mean_size": 24.1, "mean_absolute_difference_in_changes_between_members_as_percent_of_their_mean_size": 37.2}, "optB88-vdW against rev-vdW-DF2": {"on_each_member's_sign": {"agree": 8, "disagree": 0}, "on_each_pair's_order": {"agree": 25, "disagree": 0, "too_close_to_tell": 3}, "mean_difference": -0.475, "mean_absolute_difference_as_percent_of_the_mean_size": 25.9, "mean_absolute_difference_in_changes_between_members_as_percent_of_their_mean_size": 23.1}, "BEEF-vdW against rev-vdW-DF2": {"on_each_member's_sign": {"agree": 8, "disagree": 0}, "on_each_pair's_order": {"agree": 25, "disagree": 0, "too_close_to_tell": 3}, "mean_difference": 0.249, "mean_absolute_difference_as_percent_of_the_mean_size": 13.6, "mean_absolute_difference_in_changes_between_members_as_percent_of_their_mean_size": 26.3}}}, {"quantity": "the change of work function, in eV", "methods_and_checks": ["Plane-wave PAW DFT in VASP 6.6.1, at 0 K with no vibrations. rev-vdW-DF2 relaxed the structures, and r²SCAN+rVV10, optB88-vdW and BEEF-vdW are single points on those. These calculations missed our marks against measured monolayers, as their changes of work function are off by 69 to 87%, mostly too negative, and their energies are unchecked. A second, harder search of 55 random layers found a packing over 0.1 eV lower for 3 of them, by up to 0.3 eV (16%). It moved their changes of work function, which depend strongly on the packing, by about 0.14 eV (12%) on average, and by up to 1.6 eV."], "members": [{"member": "R–COOH → RCOO* + ½ H₂", "rev-vdW-DF2": 0.35, "r²SCAN+rVV10": 0.41, "optB88-vdW": 0.38, "BEEF-vdW": 0.49}, {"member": "R–C≡CH → RCC* + ½ H₂", "rev-vdW-DF2": -0.81, "r²SCAN+rVV10": -0.7, "optB88-vdW": -0.79, "BEEF-vdW": -0.67}, {"member": "R–NH₂ → RNH₂*", "rev-vdW-DF2": -1.15, "r²SCAN+rVV10": -1.09, "optB88-vdW": -1.15, "BEEF-vdW": -1.05}, {"member": "R–OH → RO* + ½ H₂", "rev-vdW-DF2": -0.76, "r²SCAN+rVV10": -0.58, "optB88-vdW": -0.74, "BEEF-vdW": -0.63}, {"member": "R–PO(OH)₂ → RPO₃* + H₂", "rev-vdW-DF2": 1.06, "r²SCAN+rVV10": 1.25, "optB88-vdW": 1.11, "BEEF-vdW": 1.27}, {"member": "R–PO(OH)₂ → RPO₃H* + ½ H₂", "rev-vdW-DF2": 0.18, "r²SCAN+rVV10": 0.22, "optB88-vdW": 0.23, "BEEF-vdW": 0.32}, {"member": "R–SH → RS* + ½ H₂", "rev-vdW-DF2": -0.34, "r²SCAN+rVV10": -0.25, "optB88-vdW": -0.29, "BEEF-vdW": -0.18}, {"member": "R–SO₃H → RSO₃* + ½ H₂", "rev-vdW-DF2": -1.3, "r²SCAN+rVV10": -1.33, "optB88-vdW": -1.27, "BEEF-vdW": -1.14}], "agreement": {"margin": 0.3, "all methods": {"on_each_member's_sign": {"agree": 6, "disagree": 0, "too_close_to_tell": 2}, "on_each_pair's_order": {"agree": 25, "disagree": 0, "too_close_to_tell": 3}}, "r²SCAN+rVV10 against rev-vdW-DF2": {"on_each_member's_sign": {"agree": 6, "disagree": 0, "too_close_to_tell": 2}, "on_each_pair's_order": {"agree": 25, "disagree": 0, "too_close_to_tell": 3}, "mean_difference": 0.0875, "mean_absolute_difference_as_percent_of_the_mean_size": 12.8, "mean_absolute_difference_in_changes_between_members_as_percent_of_their_mean_size": 8.8}, "optB88-vdW against rev-vdW-DF2": {"on_each_member's_sign": {"agree": 6, "disagree": 0, "too_close_to_tell": 2}, "on_each_pair's_order": {"agree": 25, "disagree": 0, "too_close_to_tell": 3}, "mean_difference": 0.0313, "mean_absolute_difference_as_percent_of_the_mean_size": 4.2, "mean_absolute_difference_in_changes_between_members_as_percent_of_their_mean_size": 2.2}, "BEEF-vdW against rev-vdW-DF2": {"on_each_member's_sign": {"agree": 6, "disagree": 0, "too_close_to_tell": 2}, "on_each_pair's_order": {"agree": 25, "disagree": 0, "too_close_to_tell": 3}, "mean_difference": 0.148, "mean_absolute_difference_as_percent_of_the_mean_size": 19.8, "mean_absolute_difference_in_changes_between_members_as_percent_of_their_mean_size": 3.6}}}]}